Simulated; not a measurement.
{"material": "F-43m SiGe(110) on I-42d AgGaS₂(101)", "family": "junctions of semiconductors and insulators", "design": {"substrate": "AgGaS2", "film": "SiGe", "fit": 1}, "method": "One abrupt interface between two stoichiometric slabs in vacuum, at 0 K, with the film strained to the substrate. Indices are on the axes of each space group's standard setting. Each crystal was relaxed beforehand in r²SCAN+rVV10 in VASP. The learned potential PET-MAD ranked its faces and endings, and with D3 chose the arrangement, and but for magnetic metals and some other magnets set the film's thinning and inner displacements and each slab's far face, which DFT holds as they are. r²SCAN+rVV10 in our DFT code (PAW, 480 eV, dipole correction) relaxed up to 6 Å on each side of the interface, and the same atoms of each slab alone, for up to three pairs of endings. The values are those of the pair with the highest work of separation less the cost of its two cuts, which is the potential's less what the bare slabs gain in DFT. Band edges are those of the unstrained bulk crystals in HSE06, plus any spin–orbit shift from r²SCAN in VASP, lined up by the atoms' potentials in each slab's middle, and followed to the interface along any field there.", "check_against_measurements": {"summary": "The valence offsets were compared with published measurements on 103 pairs, whatever face was measured, and the conduction offsets on 40, many of them derived from measured gaps. They were 0.91 and 0.93 eV off (root mean square). Half of the valence offsets were within 0.38 eV, but 19 missed by over 1 eV, and the worst by 3.9 eV. Sorted afterwards, those with a face that is said to be made neutral by a partly filled plane, or with a warning of a field, did no better than predicting no change, and those with a gap of over 6 eV were about 1.2 eV off. The work and the dipole are unchecked. About a fifth of the library was added after this comparison: most of its magnets, ordered alloys and semimetals, every crystal of over 24 atoms, and those with Pr, Nd or a noble gas.", "properties": {"valence offset": {"bar": "missed, with a mean error in a change of 0.92 eV, against a bar of 0.35 and 1.76 for predicting no change", "least_change_taken_as_resolved": "0.95 eV"}, "conduction offset": {"bar": "missed, with a mean error in a change of 0.70 eV, against a bar of 0.35 and 1.42 for predicting no change", "least_change_taken_as_resolved": "0.95 eV"}}}, "known_limit": "Our DFT code often warns that a k-mesh, which is shifted off Γ, lacks the crystal's symmetry. For 107 bulk crystals with that warning, the HSE06 gaps were within 0.1 eV of VASP's. Its effect on the slabs is untested.", "warnings": ["Nothing tests how far the two crystals would react in time, or whether this interface could be grown. Other faces, endings or oxygen contents can give very different values."], "substrate": {"formula": "AgGaS2", "space_group": "I-42d", "lattice_lengths_A": [5.735, 5.735, 10.313], "face": "(101)", "cells_in_the_ending": 1, "outer_planes_before_relaxing": "Ag, S at 0.6 Å, Ag at 1.3 Å, S at 2.1 Å", "on_the_relaxed_bare_face": "each element's outermost atom lies at a depth of 0.0 Å for S, 0.4 Å for Ag and 2.0 Å for Ga", "hse06_gap_eV": 2.27, "r2scan_rvv10_gap_without_spin_orbit_coupling_eV": 1.56, "spin_orbit_coupling_included": true, "bare_ionisation_energy_eV": 6.22, "bare_electron_affinity_eV": 3.95}, "film": {"formula": "SiGe", "space_group": "F-43m", "lattice_lengths_A": [5.53, 5.53, 5.53], "face": "(110)", "cells_in_the_ending": 1, "outer_planes_before_relaxing": "SiGe, SiGe at 2.0 Å", "on_the_relaxed_bare_face": "each element's outermost atom lies at a depth of 0.0 Å for Ge and 0.7 Å for Si", "note": "The lattice lengths are the unstrained crystal's, and the bare levels the strained film's.", "hse06_gap_eV": 1.01, "r2scan_rvv10_gap_without_spin_orbit_coupling_eV": 0.72, "spin_orbit_coupling_included": true, "bare_ionisation_energy_eV": 5.21, "bare_electron_affinity_eV": 4.2}, "fit": "3 cells of SiGe(110) on 2 of AgGaS₂(101), with [001] along [010], in 67.7 Å² and 158 atoms; the film is strained by +3.7% and +0.6% in the plane and −1.2% along its normal", "values": {"valence_offset_eV": 1.08, "conduction_offset_eV": -0.18, "work_of_separation_J_per_m2": 1.23, "shortest_distance_across_A": 2.24, "interface_dipole_eV": 0.07, "alignment": "straddling (type I), with the lower conduction edge in SiGe and the higher valence edge in SiGe"}, "standard_errors": {"work_of_separation_J_per_m2": 0.01, "valence_offset_eV": 0.12, "conduction_offset_eV": 0.12, "interface_dipole_eV": 0.06}, "definitions": {"valence_offset_eV": "The film's valence edge less the substrate's.", "conduction_offset_eV": "The film's conduction edge less the substrate's.", "work_of_separation_J_per_m2": "The energy to part the interface into two relaxed slabs, with the film still strained.", "shortest_distance_across_A": "The shortest distance between an atom of the substrate and one of the film.", "interface_dipole_eV": "How far joining raises the film's levels against the substrate's, from where a common vacuum level puts them.", "standard_errors": "Rough allowances for tied endings, a field in a slab, charge in r²SCAN's bands or a semimetal's gap on the k-mesh. They aren't statistical, and leave out the method's own error."}, "search": ["the learned potential PET-MAD, with D3's dispersion, relaxed 32 placings of 2 pairs of endings, and has a work of separation of 1.28 J/m² for this one", "AgGaS₂ ends, before relaxing and in one cell of its face, in Ag, S at 0.6 Å, Ag at 1.3 Å, S at 2.1 Å", "SiGe ends, before relaxing and in one cell of its face, in SiGe, SiGe at 2.0 Å", "the far face of SiGe, away from the interface, is capped with hydrogen, which the count of atoms includes"], "other_endings": ["in the same DFT with AgGaS₂ ending in S, Ga at 0.4 Å, S at 1.1 Å, Ga at 1.7 Å, which ranks 0.01 J/m² behind: valence offset +1.33 eV, conduction offset +0.06 eV, dipole −0.05 eV and work of separation 1.21 J/m², with a bare ionisation energy of 6.58 eV for AgGaS₂ and Si–S nearest across (its joined cell's furthest atom, of S, moved 0.63 Å)", "another pair of endings ties with the first, in this ranking or in the potential's alone, so its values could have come first"], "bonding": "shortest distance across 2.24 Å (Si–S, the film's atom first); contacts within 1.17 times their covalent radii and 0.7 Å of both atoms' shortest: Si–S 1.5 per nm² at 2.24 Å, Ge–S 1.5 per nm² at 2.35 Å, Si–Ag 4.4 per nm² at 2.46–2.56 Å, Ge–Ag 4.4 per nm² at 2.53–2.82 Å", "structure": {"cell_A": [[5.735, 0.0, 0.0], [0.0, 11.8, 0.0], [0.0, 0.0, 61.44]], "symbols": "S Ga S Ga S Ag S Ag S Ga S Ga S Ag S Ag S Ga S Ga S Ag S Ag S Ga S Ga S Ag S Ag S Ga S Ga S Ag S Ag S Ga S Ga S Ag S Ag S Ga S Ga S Ag S Ag S Ga S Ga S Ag S Ag S Ga S Ga S Ag S Ag S Ga S Ga S Ag S Ag Ge Si Ge Si Ge Si Ge Si Ge Si Ge Si Ge Si Ge Si Ge Si Ge Si Ge Si Ge Si H H Ge Si Ge Si Ge Si Ge Si Ge Si Ge Si Ge Si Ge Si Ge Si Ge Si Ge Si Ge Si H H Ge Si Ge Si Ge Si Ge Si Ge Si Ge Si Ge Si Ge Si Ge Si Ge Si Ge Si Ge Si H H", "substrate_atoms": 80, "positions_from_the_learned_potential_A": [[4.38, 3.41, 6.7], [5.39, 5.06, 7.71], [1.59, 1.16, 7.49], [2.87, 2.86, 8.26], [1.55, 4.71, 8.82], [0.13, 0.82, 9.53], [4.06, 2.48, 10.2], [5.73, 4.29, 10.79], [1.43, 0.33, 11.65], [2.87, 2.05, 12.08], [1.65, 3.87, 12.71], [2.87, 5.69, 13.34], [4.3, 1.51, 13.77], [5.73, 3.44, 14.59], [4.08, 5.26, 15.22], [2.87, 1.19, 15.84], [1.43, 3.12, 16.66], [2.87, 4.83, 17.1], [4.52, 0.76, 17.72], [5.73, 2.58, 18.35], [4.3, 4.3, 18.79], [2.87, 0.33, 19.6], [1.22, 2.15, 20.23], [2.87, 3.97, 20.86], [4.3, 0.0, 21.67], [5.73, 1.72, 22.11], [4.52, 3.54, 22.74], [5.73, 5.37, 23.36], [1.43, 1.18, 23.8], [2.87, 3.11, 24.61], [1.22, 4.94, 25.24], [0.06, 0.84, 25.9], [4.27, 2.73, 26.72], [0.02, 4.43, 27.11], [1.59, 0.38, 27.88], [2.84, 2.21, 28.44], [1.44, 3.97, 28.82], [0.09, 11.66, 30.16], [4.1, 1.81, 30.34], [5.29, 4.13, 30.81], [1.52, 9.31, 6.7], [2.53, 10.96, 7.71], [4.46, 7.06, 7.49], [0.01, 8.76, 8.26], [4.42, 10.61, 8.82], [2.99, 6.72, 9.53], [1.19, 8.38, 10.2], [2.86, 10.19, 10.79], [4.3, 6.23, 11.65], [5.73, 7.95, 12.08], [4.52, 9.77, 12.71], [5.73, 11.59, 13.34], [1.43, 7.41, 13.77], [2.87, 9.34, 14.59], [1.22, 11.16, 15.22], [5.73, 7.09, 15.84], [4.3, 9.02, 16.66], [5.73, 10.73, 17.1], [1.65, 6.66, 17.72], [2.87, 8.48, 18.35], [1.43, 10.2, 18.79], [5.73, 6.23, 19.6], [4.08, 8.05, 20.23], [5.73, 9.87, 20.86], [1.43, 5.9, 21.67], [2.87, 7.62, 22.11], [1.65, 9.44, 22.74], [2.87, 11.27, 23.36], [4.3, 7.08, 23.8], [5.73, 9.01, 24.61], [4.08, 10.84, 25.24], [2.85, 6.77, 25.84], [1.44, 8.67, 26.69], [2.85, 10.43, 27.09], [4.53, 6.3, 27.69], [5.7, 8.13, 28.37], [4.4, 9.98, 28.74], [3.27, 5.75, 29.74], [1.34, 7.59, 30.15], [2.38, 10.03, 30.19], [0.13, 11.43, 53.45], [4.5, 1.6, 53.47], [3.03, 9.46, 51.58], [1.62, 11.43, 51.58], [0.16, 11.42, 49.65], [4.47, 9.46, 49.66], [3.03, 9.45, 47.72], [1.61, 11.42, 47.72], [0.16, 11.42, 45.79], [4.47, 9.45, 45.79], [3.03, 9.45, 43.86], [1.61, 11.42, 43.86], [0.16, 11.42, 41.93], [4.47, 9.45, 41.93], [3.03, 9.45, 40.0], [1.61, 11.42, 40.0], [0.16, 11.42, 38.07], [4.47, 9.45, 38.07], [3.04, 9.46, 36.13], [1.61, 11.44, 36.12], [0.15, 11.49, 34.18], [4.58, 9.48, 34.25], [2.86, 9.54, 32.7], [1.51, 11.46, 32.18], [0.96, 11.43, 54.74], [3.69, 1.6, 54.72], [0.13, 3.56, 53.45], [4.5, 5.53, 53.47], [3.03, 1.59, 51.58], [1.62, 3.56, 51.58], [0.16, 3.56, 49.65], [4.47, 1.59, 49.66], [3.03, 1.59, 47.72], [1.61, 3.55, 47.72], [0.16, 3.55, 45.79], [4.47, 1.59, 45.79], [3.03, 1.59, 43.86], [1.61, 3.55, 43.86], [0.16, 3.55, 41.93], [4.47, 1.59, 41.93], [3.03, 1.59, 40.0], [1.61, 3.55, 40.0], [0.16, 3.55, 38.07], [4.47, 1.59, 38.07], [3.04, 1.59, 36.13], [1.62, 3.55, 36.18], [0.15, 3.57, 34.29], [4.44, 1.64, 34.15], [2.83, 1.69, 32.29], [1.48, 3.71, 32.32], [0.96, 3.56, 54.74], [3.69, 5.53, 54.72], [0.13, 7.5, 53.45], [4.5, 9.46, 53.47], [3.03, 5.53, 51.58], [1.62, 7.49, 51.58], [0.16, 7.49, 49.65], [4.47, 5.52, 49.66], [3.03, 5.52, 47.72], [1.61, 7.49, 47.72], [0.16, 7.49, 45.79], [4.47, 5.52, 45.79], [3.03, 5.52, 43.86], [1.61, 7.49, 43.86], [0.16, 7.49, 41.93], [4.47, 5.52, 41.93], [3.03, 5.52, 40.0], [1.61, 7.49, 40.0], [0.16, 7.49, 38.07], [4.47, 5.52, 38.07], [3.02, 5.53, 36.15], [1.6, 7.5, 36.1], [0.15, 7.44, 34.14], [4.46, 5.5, 34.23], [3.15, 5.44, 32.25], [1.76, 7.45, 32.33], [0.96, 7.5, 54.74], [3.69, 9.47, 54.72]], "relaxed_positions_A": [[4.38, 3.41, 6.7], [5.39, 5.06, 7.71], [1.59, 1.16, 7.49], [2.87, 2.86, 8.26], [1.55, 4.71, 8.82], [0.13, 0.82, 9.53], [4.06, 2.48, 10.2], [5.73, 4.29, 10.79], [1.43, 0.33, 11.65], [2.87, 2.05, 12.08], [1.65, 3.87, 12.71], [2.87, 5.69, 13.34], [4.3, 1.51, 13.77], [5.73, 3.44, 14.59], [4.08, 5.26, 15.22], [2.87, 1.19, 15.84], [1.43, 3.12, 16.66], [2.87, 4.83, 17.1], [4.52, 0.76, 17.72], [5.73, 2.58, 18.35], [4.3, 4.3, 18.79], [2.87, 0.33, 19.6], [1.22, 2.15, 20.23], [2.87, 3.97, 20.86], [4.3, 0.0, 21.67], [5.73, 1.72, 22.11], [4.52, 3.54, 22.74], [5.73, 5.37, 23.36], [1.43, 1.18, 23.8], [2.87, 3.11, 24.61], [1.22, 4.94, 25.24], [0.06, 0.84, 25.92], [4.28, 2.73, 26.71], [0.02, 4.43, 27.11], [1.6, 0.37, 27.88], [2.84, 2.23, 28.44], [1.44, 3.99, 28.8], [0.06, 11.74, 30.18], [4.11, 1.84, 30.33], [5.3, 4.18, 30.83], [1.52, 9.31, 6.7], [2.53, 10.96, 7.71], [4.46, 7.06, 7.49], [0.01, 8.76, 8.26], [4.42, 10.61, 8.82], [2.99, 6.72, 9.53], [1.19, 8.38, 10.2], [2.86, 10.19, 10.79], [4.3, 6.23, 11.65], [5.73, 7.95, 12.08], [4.52, 9.77, 12.71], [5.73, 11.59, 13.34], [1.43, 7.41, 13.77], [2.87, 9.34, 14.59], [1.22, 11.16, 15.22], [5.73, 7.09, 15.84], [4.3, 9.02, 16.66], [5.73, 10.73, 17.1], [1.65, 6.66, 17.72], [2.87, 8.48, 18.35], [1.43, 10.2, 18.79], [5.73, 6.23, 19.6], [4.08, 8.05, 20.23], [5.73, 9.87, 20.86], [1.43, 5.9, 21.67], [2.87, 7.62, 22.11], [1.65, 9.44, 22.74], [2.87, 11.27, 23.36], [4.3, 7.08, 23.8], [5.73, 9.01, 24.61], [4.08, 10.84, 25.24], [2.82, 6.79, 25.84], [1.42, 8.69, 26.72], [2.86, 10.43, 27.11], [4.53, 6.31, 27.66], [5.69, 8.12, 28.4], [4.38, 9.96, 28.8], [3.31, 5.76, 29.72], [1.38, 7.58, 30.14], [2.29, 10.09, 30.18], [0.14, 11.45, 53.46], [4.52, 1.62, 53.48], [3.04, 9.48, 51.59], [1.63, 11.45, 51.59], [0.18, 11.44, 49.66], [4.49, 9.48, 49.66], [3.04, 9.47, 47.73], [1.62, 11.44, 47.73], [0.17, 11.44, 45.8], [4.49, 9.47, 45.8], [3.04, 9.47, 43.87], [1.62, 11.44, 43.87], [0.17, 11.44, 41.94], [4.49, 9.47, 41.94], [3.04, 9.47, 40.01], [1.62, 11.44, 40.01], [0.17, 11.44, 38.08], [4.49, 9.47, 38.08], [3.02, 9.48, 36.14], [1.62, 11.46, 36.12], [0.16, 11.49, 34.19], [4.59, 9.48, 34.24], [2.77, 9.53, 32.76], [1.53, 11.51, 32.17], [0.97, 11.45, 54.75], [3.71, 1.62, 54.73], [0.14, 3.58, 53.46], [4.52, 5.55, 53.48], [3.04, 1.61, 51.59], [1.63, 3.58, 51.59], [0.18, 3.58, 49.66], [4.49, 1.61, 49.66], [3.04, 1.61, 47.73], [1.62, 3.57, 47.73], [0.17, 3.57, 45.8], [4.49, 1.61, 45.8], [3.04, 1.61, 43.87], [1.62, 3.57, 43.87], [0.17, 3.57, 41.94], [4.49, 1.61, 41.94], [3.04, 1.61, 40.01], [1.62, 3.57, 40.01], [0.17, 3.57, 38.08], [4.49, 1.61, 38.08], [3.05, 1.61, 36.13], [1.63, 3.56, 36.19], [0.2, 3.57, 34.29], [4.46, 1.66, 34.15], [2.85, 1.73, 32.31], [1.48, 3.71, 32.3], [0.97, 3.59, 54.75], [3.71, 5.55, 54.73], [0.14, 7.52, 53.46], [4.52, 9.48, 53.48], [3.04, 5.55, 51.59], [1.63, 7.51, 51.59], [0.18, 7.51, 49.66], [4.49, 5.54, 49.66], [3.04, 5.54, 47.73], [1.62, 7.51, 47.73], [0.17, 7.51, 45.8], [4.49, 5.54, 45.8], [3.04, 5.54, 43.87], [1.62, 7.51, 43.87], [0.17, 7.51, 41.94], [4.49, 5.54, 41.94], [3.04, 5.54, 40.01], [1.62, 7.51, 40.01], [0.17, 7.51, 38.08], [4.49, 5.54, 38.08], [3.04, 5.54, 36.15], [1.61, 7.49, 36.12], [0.15, 7.44, 34.17], [4.47, 5.49, 34.23], [3.18, 5.41, 32.23], [1.75, 7.4, 32.34], [0.97, 7.52, 54.75], [3.71, 9.49, 54.73]], "largest_force_eV_per_A": 0.02}, "run_times": ["structure search with the learned potential PET-MAD and D3 (158 atoms): 283 s on 16 vCPUs (AMD EPYC).", "r²SCAN+rVV10 potentials and edges of a bulk crystal in our DFT code, 2 runs (2 to 8 atoms): 3 to 6 s each on 16 vCPUs (AMD EPYC).", "HSE06 band edges of a bulk crystal in our DFT code, 2 runs (2 to 8 atoms): 4 to 11 s each on 16 vCPUs (AMD EPYC).", "r²SCAN+rVV10 relaxation of a slab in our DFT code, 5 runs (78 to 158 atoms): 106 to 1,218 s each on 16 vCPUs (Intel Xeon).", "r²SCAN+rVV10 single point of a slab in our DFT code, 5 runs (78 to 158 atoms): 73 to 257 s each on 16 vCPUs (Intel Xeon)."]}